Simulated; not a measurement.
{"formula": "Fr3PdF7", "space_group": "P4/mbm", "property": "orbital make-up of the electronic states", "method": {"name": "r²SCAN, with Löwdin's projections of the states", "program": "our DFT code", "known_error": "In our tests on 61 crystals, our DFT code and VASP agreed within 0.05 eV on a centre and 1 point on a share nine times in ten, but another choice of orbitals often changes a share by 10 to 60% of itself, and typically moves a centre by 0.1 eV, or by 0.3 for an early metal's d and 0.7 for a metal's p."}, "notes": ["Our DFT code projects the states on free atoms' orbitals, made orthogonal by Löwdin's method, and our own script averages over energy, so counts and shares are approximate.", "A shell's centre is the mean energy of the middle 80% of its filled states, over all its element's atoms, and its marks are the means around their 10% and 90% points. Its count includes its share of the bonds, so a formally empty shell has one too.", "What a shell has below the lowest energy that is counted, as in the 2s bands of N, O and F, is left out, so its count can be short.", "Energies are from the valence-band top, and states are counted down to −12 eV. A shell may have gaps between its marks, so its centre is a mean and needn't be a level. Weight in a distant band can pull a mark far out, and the centre too.", "The shares of the highest filled and the lowest empty state are means over any states that are degenerate with them. Those within 0.3 eV can differ, since a flatter band nearby can outweigh that state.", "The rest of the states lies in shells that aren't named, such as most elements' outer s, or in no orbital, as between the atoms. Most metals' empty p shells aren't projected on, so their neighbours' counts and shares take in part of that weight.", "The values leave out spin–orbit coupling.", "The remaining notes are on the crystal's structure and ground state.", "Nearly all the compounds of Fr from which the hull is built are copies of like elements' compounds, so a missing competing phase is likelier than usual.", "In our tests on compounds of Rh, Ir, Pd, Pt or Au with oxygen or a halogen, the gap in r²SCAN was typically 30 to 50% narrower than HSE06's, which may itself be too wide."], "values": {"filled_shells": {"Pd 4d": {"electrons_per_atom": 7.5, "centre_eV": -4.06, "lower_mark_eV": -6.5, "upper_mark_eV": -1.0}, "F 2p": {"electrons_per_atom": 5.6, "centre_eV": -2.88, "lower_mark_eV": -5.6, "upper_mark_eV": -0.5}}, "shares_within_0.3_eV_of_the_valence_band_top_percent": {"F 2p": 93, "the rest": 7}, "shares_within_0.3_eV_of_the_conduction_band_bottom_percent": {"Pd 4d": 50, "F 2p": 45, "the rest": 5}, "shares_of_the_highest_filled_state_percent": {"F 2p": 92, "the rest": 8}, "shares_of_the_lowest_empty_state_percent": {"Pd 4d": 51, "F 2p": 44, "the rest": 5}}, "structure": {"cell": {"a": 8.568, "c": 6.445}, "sites": [["Fr", "2a", 0, 0, 0], ["Fr", "4h", 0.1911, 0.6911, 0.5], ["Pd", "2d", 0, 0.5, 0], ["F", "2b", 0, 0, 0.5], ["F", "4g", 0.1583, 0.6583, 0], ["F", "8k", 0.3888, 0.8888, 0.2121]], "relaxed_in": "r²SCAN", "starting_structure": "a guess, made by putting other elements into another crystal's structure, with its cell estimated from like compounds, by learned potentials and a fit to DFT's volumes"}, "ground_state": {"method": "r²SCAN", "program": "our DFT code", "energy_above_hull_meV_per_atom": 0, "magnetic_order": "none"}, "run_times": {"this_property": ["Our DFT code, r²SCAN single point with density of states (22 atoms, 36 k-points, 441-point k-mesh for the density of states): 61 s on 16 vCPUs (Intel Xeon)."]}}